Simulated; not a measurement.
{"series": "Adsorption of H on β-Ga₂O₃(010)", "what_changes": "how the surface is ended", "about": "These values are gathered from the members' own records, and the series may have further members that aren't given here. A pair of members is compared in the methods that have both. The methods disagree on it if two put it in opposite orders, each by more than any stated margin, and it's otherwise too close to tell if one is within that margin. Signs are counted likewise. A percentage is null where the mean size is within the margin. Agreement between methods doesn't show that they're right.", "quantities": [{"quantity": "adsorption energy, in eV", "methods_and_checks": ["Plane-wave PAW DFT, with one adsorbate in a periodic slab's cell. A learned potential proposed the poses, r²SCAN+rVV10 relaxed the best, and the other functionals took its lowest structure, which they relaxed again on metals and left as it was elsewhere, so another form may be lower in them. Each value is for the lowest structure found in which the adsorbate stays whole, counted from the clean slab and the free adsorbate, and is negative for binding. A member that reacted in every start, or in effect in its lowest structure, is missing. Reactions weren't searched for and no barrier was calculated, so a member with no remark on a lower product may be only metastable too. Members can also differ in their cell, as each one's coverage shows, and unlike surfaces in their slab's thickness and in how fully they're ended."], "members": [{"member": "bare β-Ga₂O₃(010)", "note": "0.7 per nm²; H bonded to the surface's O at 1.05 Å; counted from a metastable form of the clean slab; on a denser k-mesh than usual; this state may have a partly filled band, so its energy may depend more than usual on the coverage; its class is unchecked against measurements; its own record has a doubt", "r²SCAN+rVV10": -2.49, "rev-vdW-DF2": -2.89, "RPBE-D3": -2.57}, {"member": "fluorinated β-Ga₂O₃(010), with 2.9 terminal F and 8.7 bridging F per nm²", "note": "0.7 per nm²; H bonded to the surface's O at 0.97 Å, reaching below the outermost atoms; counted from a metastable form of the clean slab; on a denser k-mesh than usual; this state may have a partly filled band, so its energy may depend more than usual on the coverage; its class is unchecked against measurements; its own record has a doubt", "r²SCAN+rVV10": -1.58, "rev-vdW-DF2": -2.13, "RPBE-D3": -1.93}, {"member": "hydroxylated β-Ga₂O₃(010), with 5.8 terminal OH and 5.8 bridging OH per nm²", "note": "0.7 per nm²; H bonded to the surface's O at 0.97 Å; counted from a metastable form of the clean slab; on a denser k-mesh than usual; this state may have a partly filled band, so its energy may depend more than usual on the coverage; its class is unchecked against measurements; its own record has a doubt", "r²SCAN+rVV10": -1.4, "rev-vdW-DF2": -1.89, "RPBE-D3": -1.64}], "agreement": {"margin": 0.05, "all methods": {"on_each_member's_sign": {"agree": 3, "disagree": 0}, "on_each_pair's_order": {"agree": 3, "disagree": 0}}, "rev-vdW-DF2 against r²SCAN+rVV10": {"on_each_member's_sign": {"agree": 3, "disagree": 0}, "on_each_pair's_order": {"agree": 3, "disagree": 0}, "mean_difference": -0.48, "mean_absolute_difference_as_percent_of_the_mean_size": 26.3, "mean_absolute_difference_in_changes_between_members_as_percent_of_their_mean_size": 13.8}, "RPBE-D3 against r²SCAN+rVV10": {"on_each_member's_sign": {"agree": 3, "disagree": 0}, "on_each_pair's_order": {"agree": 3, "disagree": 0}, "mean_difference": -0.223, "mean_absolute_difference_as_percent_of_the_mean_size": 12.2, "mean_absolute_difference_in_changes_between_members_as_percent_of_their_mean_size": 24.8}}}]}